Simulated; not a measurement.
{"formula": "HfAg9", "space_group": "C2/m", "property": "orbital make-up of the electronic states", "method": {"name": "r²SCAN, with Löwdin's projections of the states", "program": "our DFT code", "known_error": "In our tests on 61 crystals, our DFT code and VASP agreed within 0.05 eV on a centre and 1 point on a share nine times in ten, but another choice of orbitals often changes a share by 10 to 60% of itself, and typically moves a centre by 0.1 eV, or by 0.3 for an early metal's d and 0.7 for a metal's p."}, "notes": ["Our DFT code projects the states on free atoms' orbitals, made orthogonal by Löwdin's method, and our own script averages over energy, so counts and shares are approximate.", "A shell's centre is the mean energy of the middle 80% of its filled states, over all its element's atoms, and its marks are the means around their 10% and 90% points. Its count includes its share of the bonds, so a formally empty shell has one too.", "Energies are from the Fermi level, and states are counted down to −12 eV, or −17 for Hf 5d. A shell may have gaps between its marks, so its centre is a mean and needn't be a level. Weight in a distant band can pull a mark far out, and the centre too.", "Densities of states are of both spins, and are converged to about 5%, except beside narrow peaks and in dips. Those at the Fermi level are averaged over about 0.1 eV, so beside a steep edge they take in its tail.", "These states are calculated without spin–orbit coupling, which would split Hf 5d."], "caution": "Some of these results are doubtful; see the notes after them.", "structure": {"cell": {"a": 9.256, "b": 4.045, "c": 9.377, "beta": 90.82}, "sites": [["Hf", "2a", 0, 0, 0], ["Ag", "2d", 0, 0.5, 0.5], ["Ag", "4i", 0.1002, 0, 0.3024], ["Ag", "4i", 0.2011, 0, 0.5997], ["Ag", "4i", 0.299, 0, 0.9003], ["Ag", "4i", 0.4024, 0, 0.2028]], "relaxed_in": "r²SCAN", "starting_structure": "a guess, made by putting other elements into another crystal's structure, and relaxing or resizing it with learned potentials"}, "values": {"filled_shells": {"Hf 5d": {"electrons_per_atom": 3.2, "centre_eV": -2.52, "lower_mark_eV": -6.3, "upper_mark_eV": -0.2}, "Ag 4d": {"electrons_per_atom": 9.8, "centre_eV": -4.96, "lower_mark_eV": -6.3, "upper_mark_eV": -3.6}}, "states_at_the_fermi_level_per_eV_per_atom": 0.38, "mean_states_per_eV_per_atom_in_ranges_from_the_fermi_level": {"−1.5 to 0 eV": 0.33, "−0.3 to 0 eV": 0.38, "0 to 0.3 eV": 0.31, "0 to 1.5 eV": 0.38}, "shares_at_the_fermi_level_percent": {"Hf 5d": 36, "Ag 4d": 12, "the rest": 51}, "states_at_the_fermi_level_per_eV_per_atom_of_its_element": {"Hf 5d": 1.37, "Ag 4d": 0.051}}, "ground_state": {"method": "r²SCAN", "program": "our DFT code", "energy_above_hull_meV_per_atom": 47, "magnetic_order": "none"}, "notes_on_the_results": {"notes": ["Within 1.5 eV of the Fermi level the density of states, per eV and atom and averaged over about 0.1 eV, is highest (0.50) at +1.40 eV. Within 1.5 eV of the Fermi level it is lowest (0.24) at +0.40 eV.", "The rest of the states lies in shells that aren't named, such as most elements' outer s, or in no orbital, as between the atoms. At the Fermi level it is so large that the named shells are a poor description. Most metals' empty p shells aren't projected on, so their neighbours' counts and shares take in part of that weight."]}, "run_times": {"this_property": ["Our DFT code, r²SCAN single point with density of states (10 atoms, 400 k-points, 2,268-point k-mesh for the density of states): 57 s on 16 vCPUs (AMD EPYC)."]}}